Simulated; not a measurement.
{"material": "Cmcm ZrGe₂(021) on R-3m RbLaSe₂(0001)", "family": "metals on semiconductors and insulators", "design": {"substrate": "RbLaSe2", "film": "ZrGe2", "fit": 1}, "method": "One abrupt interface between two stoichiometric slabs in vacuum, at 0 K, with the film strained to the substrate. Indices are on the axes of each space group's standard setting. Each crystal was relaxed beforehand in r²SCAN+rVV10 in VASP. The learned potential PET-MAD ranked its faces and endings, and with D3 chose the arrangement, and but for magnetic metals and some other magnets set the film's thinning and inner displacements and each slab's far face, which DFT holds as they are. r²SCAN+rVV10 in our DFT code (PAW, 480 eV, dipole correction) relaxed up to 6 Å on each side of the interface, and the same atoms of each slab alone, for up to three pairs of endings. The values are those of the pair with the highest work of separation less the cost of its two cuts, which is the potential's less what the bare slabs gain in DFT. Band edges are those of the unstrained bulk crystals in HSE06, plus any spin–orbit shift from r²SCAN in VASP, lined up by the atoms' potentials in each slab's middle, and followed to the interface along any field there.", "check_against_measurements": {"summary": "The barriers were compared with published measurements on 249 pairs, whatever face was measured and with a pair's two barriers related by its measured gap, and were 0.45 eV off for electrons and 0.53 for holes (root mean square), with the largest misses on wide gaps. Their differences between two substrates under one metal beat predicting none, though for electrons only narrowly without the gaps of over 5 eV, but those between two metals on one substrate didn't: they were 0.44 eV off against 0.38, though 70% of those measured at 0.2 eV or more had the right sign. The works were compared with those of 62 pairs, mostly from liquid drops on ceramics or glass and then raised by 28% (the median by which the solid metals' calculated surface energies exceed their liquids' measured surface tensions), and were 0.76 J/m² too high on average, most of all on nitrides, SiC and diamond, and their differences were worse than predicting none (1.04 against 0.54 J/m²). The dipole is unchecked. Where two metals' barriers were calculated to differ by 0.65 eV or more, the measured difference was typically a third of that, so a ranking of metals is the calculation's, and may not hold in real contacts. The 25 electron barriers that were calculated at 0.6 eV or less, with 1.5 eV or more for holes, were 0.5 eV too low on average. About a fifth of the library was added after this comparison: most of its magnets, ordered alloys and semimetals, every crystal of over 24 atoms, and those with Pr, Nd or a noble gas. Eleven electron barriers with those metals, seven of them Cr's, were then 0.77 eV off, or 0.43 without Cr on BN, which was 2.2 eV too low. Three more were stopped unfinished.", "properties": {"electron barrier": {"bar": "missed, with an error in a change of substrate of 0.63 eV, against a bar of 0.40 and 1.31 for predicting no change", "least_change_taken_as_resolved": "0.65 eV"}, "hole barrier": {"bar": "missed, with an error in a change of substrate of 0.80 eV, against a bar of 0.40 and 1.71 for predicting no change", "least_change_taken_as_resolved": "0.8 eV"}}, "failed": {"a barrier's change between two metals on one substrate": "an error of 0.44 eV, against a bar of 0.40 and 0.38 for predicting no change", "work of separation": "an error in a change of 1.04 J/m², against a bar of 0.45 and 0.54 for predicting no change"}}, "known_limit": "Against measurements of liquid metals on crystals with a gap, this method's works of separation did worse than predicting no change. They are those of ideal, clean faces, and can be many times the measured ones, above all on diamond, SiC and nitrides. Our DFT code often warns that a k-mesh, which is shifted off Γ, lacks the crystal's symmetry. For 107 bulk crystals with that warning, the HSE06 gaps were within 0.1 eV of VASP's. Its effect on the slabs is untested.", "warnings": ["Nothing tests how far the two crystals would react in time, or whether this interface could be grown. Other faces, endings or oxygen contents can give very different values."], "caution": "Some of these results are doubtful; see the notes after them.", "substrate": {"formula": "RbLaSe2", "space_group": "R-3m", "lattice_lengths_A": [4.443, 4.443, 23.658], "face": "(0001)", "cells_in_the_ending": 2, "outer_planes_before_relaxing": "Rb, Se₂ at 2.3 Å", "on_the_relaxed_bare_face": "each element's outermost atom lies at a depth of 0.0 Å for Rb, 2.0 Å for Se and 3.6 Å for La", "hse06_gap_eV": 2.87, "r2scan_rvv10_gap_without_spin_orbit_coupling_eV": 2.58, "spin_orbit_coupling_included": true, "bare_ionisation_energy_eV": 2.55, "bare_electron_affinity_eV": -0.32}, "film": {"formula": "ZrGe2", "space_group": "Cmcm", "lattice_lengths_A": [3.81, 15.131, 3.762], "face": "(021)", "cells_in_the_ending": 1, "outer_planes_before_relaxing": "Ge, Ge at 0.4 Å, Zr₂ at 1.2 Å, Ge at 2.1 Å", "on_the_relaxed_bare_face": "each element's outermost atom lies at a depth of 0.0 Å for Ge and 1.1 Å for Zr", "note": "The lattice lengths are the unstrained crystal's, and the bare levels the strained film's.", "bare_work_function_eV": 4.82}, "fit": "3 cells of ZrGe₂(021) on 6 of RbLaSe₂(0001), with [11-2] along [1-210], in 102.6 Å² and 144 atoms; the film is strained by +4.7% and +1.4% in the plane and −1.5% along its normal", "values": {"electron_barrier_eV": 2.72, "hole_barrier_eV": 0.15, "work_of_separation_J_per_m2": 0.27, "shortest_distance_across_A": 3.47, "interface_dipole_eV": 2.42}, "standard_errors": {"electron_barrier_eV": 0.2, "hole_barrier_eV": 0.2, "interface_dipole_eV": 0.2}, "definitions": {"electron_barrier_eV": "The substrate's conduction edge less the Fermi level.", "hole_barrier_eV": "The Fermi level less the substrate's valence edge.", "work_of_separation_J_per_m2": "The energy to part the interface into two relaxed slabs, with the film still strained.", "shortest_distance_across_A": "The shortest distance between an atom of the substrate and one of the film.", "interface_dipole_eV": "How far joining raises the film's levels against the substrate's, from where a common vacuum level puts them.", "standard_errors": "Rough allowances for tied endings, a field in a slab, charge in r²SCAN's bands or a semimetal's gap on the k-mesh. They aren't statistical, and leave out the method's own error."}, "search": ["the learned potential PET-MAD, with D3's dispersion, relaxed 32 placings, and has a work of separation of 0.44 J/m² for this one", "RbLaSe₂(0001) is made neutral by a partly filled outer plane, and ends, before relaxing and in 2 cells of its face, in Rb, Se₂ at 2.3 Å", "ZrGe₂ ends, before relaxing and in one cell of its face, in Ge, Ge at 0.4 Å, Zr₂ at 1.2 Å, Ge at 2.1 Å"], "other_endings": [], "bonding": "shortest distance across 3.47 Å (Ge–Rb, the film's atom first); contacts within 1.17 times their covalent radii and 0.7 Å of both atoms' shortest: Ge–Rb 4.9 per nm² at 3.47–3.93 Å, Zr–Rb 1.9 per nm² at 4.04–4.07 Å", "structure": {"cell_A": [[-8.886, 0.0, 0.0], [-2.221, -11.543, 0.0], [0.0, 0.0, 51.2]], "symbols": "Rb Se Se La La Se Se Rb Rb Se Se La La Se Se Rb Rb Se Se La La Se Se Rb Rb Se Se La La Se Se Rb Rb Se Se La La Se Se Rb Rb Se Se La La Se Se Rb Rb Se Se La La Se Se Rb Rb Se Se La La Se Se Rb Rb Se Se La La Se Se Rb Ge Ge Zr Zr Ge Ge Ge Ge Zr Zr Ge Ge Ge Ge Zr Zr Ge Ge Ge Ge Zr Zr Ge Ge Ge Ge Zr Zr Ge Ge Ge Ge Zr Zr Ge Ge Ge Ge Zr Zr Ge Ge Ge Ge Zr Zr Ge Ge Ge Ge Zr Zr Ge Ge Ge Ge Zr Zr Ge Ge Ge Ge Zr Zr Ge Ge Ge Ge Zr Zr Ge Ge", "substrate_atoms": 72, "positions_from_the_learned_potential_A": [[-8.92, -7.72, 6.52], [-2.22, -8.98, 8.56], [-8.9, -5.13, 8.52], [-6.65, -6.4, 10.12], [-2.25, -6.43, 10.16], [-8.89, -7.7, 11.76], [-6.66, -3.85, 11.76], [-8.89, -5.13, 14.08], [-2.22, -8.98, 14.08], [-2.22, -6.41, 16.41], [-6.66, -6.41, 16.41], [-6.66, -3.85, 18.03], [-8.89, -7.7, 18.03], [-8.89, -5.13, 19.64], [-2.22, -8.98, 19.64], [-6.66, -6.41, 21.97], [-2.22, -6.41, 21.97], [-8.92, -7.7, 24.2], [-6.64, -3.85, 24.22], [-2.26, -8.98, 25.88], [-8.88, -5.13, 25.83], [-6.71, -6.44, 27.38], [-2.21, -6.4, 27.45], [-8.91, -7.81, 29.58], [-4.48, -0.02, 6.52], [-6.66, -1.28, 8.56], [-6.67, -8.98, 8.52], [-4.42, -10.25, 10.12], [-8.91, -10.27, 10.16], [-4.44, -0.0, 11.76], [-4.44, -7.7, 11.76], [-6.66, -8.98, 14.08], [-6.66, -1.28, 14.08], [-8.89, -10.26, 16.41], [-4.44, -10.26, 16.41], [-4.44, -7.7, 18.03], [-4.44, -0.0, 18.03], [-6.66, -8.98, 19.64], [-6.66, -1.28, 19.64], [-4.44, -10.26, 21.97], [-8.89, -10.26, 21.97], [-4.45, -0.01, 24.19], [-4.43, -7.67, 24.22], [-6.67, -1.31, 25.87], [-6.65, -8.97, 25.81], [-4.47, -10.27, 27.38], [-8.89, -10.26, 27.36], [-6.75, -11.47, 29.54], [-2.25, -3.87, 6.52], [-4.44, -5.13, 8.56], [-2.23, -1.29, 8.52], [-8.87, -2.55, 10.12], [-4.47, -2.58, 10.16], [-2.22, -3.85, 11.76], [-0.0, -0.0, 11.76], [-2.22, -1.28, 14.08], [-4.44, -5.13, 14.08], [-4.44, -2.57, 16.41], [-8.89, -2.57, 16.41], [-0.0, -0.0, 18.03], [-2.22, -3.85, 18.03], [-2.22, -1.28, 19.64], [-4.44, -5.13, 19.64], [-8.89, -2.57, 21.97], [-4.44, -2.57, 21.97], [-2.25, -3.86, 24.22], [-11.09, -11.53, 24.21], [-4.47, -5.14, 25.94], [-2.2, -1.28, 25.83], [-8.88, -2.56, 27.35], [-4.41, -2.55, 27.44], [-2.03, -3.8, 29.64], [-7.13, -2.7, 44.68], [-2.19, -1.72, 44.33], [-4.95, -1.17, 43.53], [-8.59, -0.35, 43.36], [-4.76, -11.21, 42.82], [-6.92, -2.75, 42.23], [-0.45, -2.17, 41.43], [-3.81, -1.42, 40.97], [-6.6, -0.81, 40.24], [-3.71, -11.48, 40.01], [-5.0, -3.17, 39.33], [-8.47, -2.4, 38.95], [-1.98, -1.84, 38.05], [-5.46, -1.07, 37.66], [-8.23, -0.45, 36.97], [-3.86, -3.43, 36.75], [-6.64, -2.82, 36.03], [-1.14, -2.05, 35.57], [-3.55, -1.48, 34.77], [-7.17, -0.71, 34.14], [-1.1, -0.04, 33.63], [-5.49, -3.08, 33.47], [-8.23, -2.53, 32.59], [-3.27, -1.57, 32.35], [-8.61, -10.4, 44.68], [-3.67, -9.42, 44.33], [-6.43, -8.87, 43.53], [-10.07, -8.04, 43.36], [-4.02, -7.37, 42.82], [-8.4, -10.44, 42.23], [-1.93, -9.87, 41.43], [-5.29, -9.12, 40.97], [-8.08, -8.5, 40.24], [-2.97, -7.63, 40.01], [-6.48, -10.86, 39.33], [-9.95, -10.09, 38.95], [-3.46, -9.53, 38.05], [-6.94, -8.76, 37.66], [-9.71, -8.15, 36.98], [-5.34, -11.12, 36.75], [-8.13, -10.52, 36.03], [-2.63, -9.75, 35.57], [-5.03, -9.18, 34.75], [-8.66, -8.42, 34.16], [-2.6, -7.74, 33.63], [-6.96, -10.77, 33.5], [-9.69, -10.22, 32.58], [-4.8, -9.24, 32.3], [-7.87, -6.55, 44.68], [-2.93, -5.57, 44.33], [-5.69, -5.02, 43.53], [-9.33, -4.19, 43.36], [-3.28, -3.52, 42.82], [-7.66, -6.6, 42.23], [-1.19, -6.02, 41.43], [-4.55, -5.27, 40.97], [-7.34, -4.66, 40.24], [-2.23, -3.79, 40.01], [-5.74, -7.02, 39.33], [-9.21, -6.25, 38.95], [-2.72, -5.69, 38.05], [-6.2, -4.92, 37.66], [-8.97, -4.3, 36.98], [-4.6, -7.28, 36.74], [-7.39, -6.67, 36.02], [-1.89, -5.92, 35.59], [-4.28, -5.33, 34.75], [-7.89, -4.54, 34.2], [-1.83, -3.92, 33.67], [-6.24, -6.91, 33.47], [-8.99, -6.3, 32.69], [-4.05, -5.41, 32.31]], "relaxed_positions_A": [[-8.92, -7.72, 6.52], [-2.22, -8.98, 8.56], [-8.9, -5.13, 8.52], [-6.65, -6.4, 10.12], [-2.25, -6.43, 10.16], [-8.89, -7.7, 11.76], [-6.66, -3.85, 11.76], [-8.89, -5.13, 14.08], [-2.22, -8.98, 14.08], [-2.22, -6.41, 16.41], [-6.66, -6.41, 16.41], [-6.66, -3.85, 18.03], [-8.89, -7.7, 18.03], [-8.89, -5.13, 19.64], [-2.22, -8.98, 19.64], [-6.66, -6.41, 21.97], [-2.22, -6.41, 21.97], [-8.91, -7.7, 24.25], [-6.64, -3.86, 24.28], [-2.25, -8.99, 25.92], [-8.87, -5.13, 25.87], [-6.7, -6.45, 27.46], [-2.19, -6.41, 27.51], [-8.89, -7.81, 29.59], [-4.48, -0.02, 6.52], [-6.66, -1.28, 8.56], [-6.67, -8.98, 8.52], [-4.42, -10.25, 10.12], [-8.91, -10.27, 10.16], [-4.44, 0.0, 11.76], [-4.44, -7.7, 11.76], [-6.66, -8.98, 14.08], [-6.66, -1.28, 14.08], [-8.89, -10.26, 16.41], [-4.44, -10.26, 16.41], [-4.44, -7.7, 18.03], [-4.44, 0.0, 18.03], [-6.66, -8.98, 19.64], [-6.66, -1.28, 19.64], [-4.44, -10.26, 21.97], [-8.89, -10.26, 21.97], [-4.45, -0.02, 24.25], [-4.43, -7.67, 24.27], [-6.67, -1.31, 25.91], [-6.66, -8.97, 25.84], [-4.48, -10.27, 27.45], [-8.88, -10.26, 27.43], [-6.74, -11.48, 29.56], [-2.25, -3.87, 6.52], [-4.44, -5.13, 8.56], [-2.23, -1.29, 8.52], [-8.87, -2.55, 10.12], [-4.47, -2.58, 10.16], [-2.22, -3.85, 11.76], [0.0, 0.0, 11.76], [-2.22, -1.28, 14.08], [-4.44, -5.13, 14.08], [-4.44, -2.57, 16.41], [-8.89, -2.57, 16.41], [0.0, 0.0, 18.03], [-2.22, -3.85, 18.03], [-2.22, -1.28, 19.64], [-4.44, -5.13, 19.64], [-8.89, -2.57, 21.97], [-4.44, -2.57, 21.97], [-2.25, -3.87, 24.28], [-11.09, -11.54, 24.27], [-4.46, -5.14, 25.97], [-2.21, -1.28, 25.87], [-8.89, -2.57, 27.43], [-4.41, -2.55, 27.51], [-2.08, -3.81, 29.63], [-7.12, -2.7, 44.72], [-2.18, -1.72, 44.37], [-4.94, -1.17, 43.57], [-8.58, -0.34, 43.4], [-4.76, -11.21, 42.86], [-6.91, -2.74, 42.27], [-0.44, -2.17, 41.47], [-3.8, -1.42, 41.01], [-6.59, -0.8, 40.28], [-3.7, -11.48, 40.05], [-4.99, -3.16, 39.37], [-8.46, -2.4, 38.99], [-1.97, -1.84, 38.09], [-5.45, -1.07, 37.7], [-8.22, -0.45, 37.01], [-3.85, -3.43, 36.77], [-6.63, -2.8, 36.05], [-1.14, -2.05, 35.6], [-3.53, -1.49, 34.8], [-7.17, -0.72, 34.16], [-1.14, -0.03, 33.66], [-5.49, -3.07, 33.49], [-8.25, -2.52, 32.61], [-3.27, -1.55, 32.39], [-8.61, -10.39, 44.72], [-3.66, -9.41, 44.37], [-6.43, -8.86, 43.57], [-10.06, -8.04, 43.4], [-4.01, -7.36, 42.86], [-8.39, -10.44, 42.27], [-1.92, -9.86, 41.47], [-5.28, -9.11, 41.01], [-8.07, -8.5, 40.28], [-2.96, -7.63, 40.05], [-6.47, -10.86, 39.37], [-9.94, -10.09, 38.99], [-3.45, -9.53, 38.09], [-6.93, -8.76, 37.7], [-9.71, -8.15, 37.01], [-5.33, -11.12, 36.77], [-8.12, -10.5, 36.06], [-2.63, -9.75, 35.6], [-5.01, -9.19, 34.78], [-8.65, -8.41, 34.17], [-2.63, -7.73, 33.66], [-6.97, -10.75, 33.53], [-9.72, -10.19, 32.61], [-4.78, -9.22, 32.35], [-7.86, -6.55, 44.72], [-2.92, -5.57, 44.37], [-5.68, -5.01, 43.57], [-9.32, -4.19, 43.4], [-3.27, -3.52, 42.86], [-7.65, -6.59, 42.27], [-1.18, -6.02, 41.47], [-4.54, -5.26, 41.01], [-7.33, -4.65, 40.28], [-2.22, -3.78, 40.05], [-5.73, -7.01, 39.37], [-9.2, -6.24, 38.99], [-2.71, -5.68, 38.09], [-6.19, -4.91, 37.7], [-8.96, -4.3, 37.01], [-4.59, -7.27, 36.76], [-7.38, -6.66, 36.05], [-1.89, -5.91, 35.61], [-4.26, -5.34, 34.78], [-7.89, -4.55, 34.22], [-1.88, -3.9, 33.7], [-6.23, -6.9, 33.5], [-9.02, -6.28, 32.7], [-4.05, -5.4, 32.36]], "largest_force_eV_per_A": 0.018}, "notes_on_the_results": {"warnings": ["RbLaSe₂'s bare levels, and so the dipole, are those of its partly filled plane, and may be far from a real surface's. So may the line-up, where the crystals hardly bond.", "The Fermi level has reached r²SCAN's own valence band, whose carriers hold it back, so the barriers are less sure. The edges are read just behind the relaxed atoms."]}, "run_times": ["structure search with the learned potential PET-MAD and D3 (144 atoms): 182 s on 16 vCPUs (AMD EPYC).", "r²SCAN+rVV10 potentials and edges of a bulk crystal in our DFT code (4 atoms): 5 s on 16 vCPUs (AMD EPYC).", "HSE06 band edges of a bulk crystal in our DFT code (4 atoms): 10 s on 16 vCPUs (AMD EPYC).", "r²SCAN+rVV10 relaxation of a slab in our DFT code, 3 runs (72 to 144 atoms): 99 to 706 s each on 16 vCPUs (Intel Xeon).", "r²SCAN+rVV10 single point of a slab in our DFT code (144 atoms): 570 s on 60 vCPUs (Intel Xeon).", "r²SCAN+rVV10 single point of a slab in our DFT code, 2 runs (72 atoms): 102 to 133 s each on 16 vCPUs (AMD EPYC, Intel Xeon)."]}